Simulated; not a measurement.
{"series": "Local modes of H_i–H_i(-2) across hosts", "what_changes": "the host", "about": "These values are gathered from the members' own records, and the series may have further members that aren't given here. A pair of members is compared in the methods that have both. The methods disagree on it if two put it in opposite orders, each by more than any stated margin, and it's otherwise too close to tell if one is within that margin. Signs are counted likewise. A percentage is null where the mean size is within the margin. Agreement between methods doesn't show that they're right.", "quantities": [{"quantity": "the harmonic wavenumber of the highest local vibrational mode of the defect's light atoms and their neighbours, in cm⁻¹", "methods_and_checks": ["Plane-wave PAW DFT in VASP, by finite displacements, in cells of 64 to 224 sites. Each method relaxes the defect itself, on one fixed lattice. A mode counts as local only outside the host's phonon bands, so a defect with none may still vibrate faster than one whose mode lies in a gap between them. Another method's value is for the mode that is highest in r²SCAN, though it may not be that method's own highest. It's r²SCAN's value times their ratio, which may be from a smaller cell or fewer k-points. A small v is a vacancy. For modes of H, r²SCAN passed a check against 43 measured lines, mostly stretches, in Si, Ge, III–V and II–VI compounds and oxides. Taking the anharmonic fundamental where one is given, it was 3.3% off on average and 12% at worst, and its changes between defects in one host were 15% off, with the right sign in all 61 that were over 3%. Ten of those stretches have only a harmonic value, which was 5% too high on average. With the same anharmonic shifts, HSE06 was about 4% off (mostly too high), PBEsol 6% (mostly too low) and RPBE 3%."], "members": [{"member": "Hf₀.₅Zr₀.₅O₂ in hafnia's polar orthorhombic form, with Hf and Zr in alternate (001) planes", "note": "In r²SCAN it lies 113% above the host's phonon bands. The light atom with the largest share is H (96%), which is nearest to Zr at 1.91 Å and O at 2.09 Å.", "r²SCAN": 1673.0, "HSE06": 1675.0, "PBEsol": 1628.0, "RPBE": 1656.0}, {"member": "hafnon, HfSiO₄", "note": "In r²SCAN it lies 91% above the host's phonon bands. The light atom with the largest share is H (49%), which is nearest to Si at 1.56 Å and Si at 1.71 Å.", "r²SCAN": 2135.0, "HSE06": 2150.0, "PBEsol": 2090.0, "RPBE": 2105.0}, {"member": "polar orthorhombic HfO₂", "note": "In r²SCAN it lies 116% above the host's phonon bands. The light atom with the largest share is H (95%), which is nearest to Hf at 1.90 Å and O at 2.08 Å.", "r²SCAN": 1702.0, "HSE06": 1691.0, "PBEsol": 1657.0, "RPBE": 1689.0}], "agreement": {"margin": 10.0, "all methods": {"on_each_member's_sign": {"agree": 3, "disagree": 0}, "on_each_pair's_order": {"agree": 3, "disagree": 0}}, "HSE06 against r²SCAN": {"on_each_member's_sign": {"agree": 3, "disagree": 0}, "on_each_pair's_order": {"agree": 3, "disagree": 0}, "mean_difference": 2.0, "mean_absolute_difference_as_percent_of_the_mean_size": 0.5, "mean_absolute_difference_in_changes_between_members_as_percent_of_their_mean_size": 5.6}, "PBEsol against r²SCAN": {"on_each_member's_sign": {"agree": 3, "disagree": 0}, "on_each_pair's_order": {"agree": 3, "disagree": 0}, "mean_difference": -45.0, "mean_absolute_difference_as_percent_of_the_mean_size": 2.5, "mean_absolute_difference_in_changes_between_members_as_percent_of_their_mean_size": 0.0}, "RPBE against r²SCAN": {"on_each_member's_sign": {"agree": 3, "disagree": 0}, "on_each_pair's_order": {"agree": 3, "disagree": 0}, "mean_difference": -20.0, "mean_absolute_difference_as_percent_of_the_mean_size": 1.1, "mean_absolute_difference_in_changes_between_members_as_percent_of_their_mean_size": 3.7}}}]}